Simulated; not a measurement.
{"capacitor": "A film of polar (Pca2₁) Hf₀.₅Zr₀.₅O₂ (001), 8 cation planes thick, at the polar bulk's lattice, between Mo(110) electrodes, polarised upwards, with one O moved from the film's outermost layer into the electrode at the top face", "model": "It's a periodic stack at 0 K, which starts as one domain with abrupt, coherent interfaces, though the search may move their outermost anions. One slab of the electrode joins the film's top to the next image's bottom, which shorts the capacitor. The cell's area is 79.2 Å², each plane has 6 of the film's cations, and the electrodes are strained onto it. The alloy is one ordered arrangement, with the same composition in every layer, so its gap can differ from a random alloy's. Unless a change is named, the film starts stoichiometric, with each face ending in half of a plane of O, one for each outermost cation. Polarisation is counted from the cubic fluorite's, with every O kept between its two planes of cations.", "method": "Plane-wave PAW DFT in VASP 6.6.1 at 520 eV, with 2 irreducible k-points, Gaussian smearing of 0.15 eV and no spin. For each face the learned potential PET-MAD proposed structures, from a basin-hopping search of the registry and the outermost atoms' places, at one orientation of the electrode. Where it found several low ones, they were ranked by three DFT steps each, in a film of 6 cation planes whose middle was held as in the bulk. The whole stack's atoms and its third cell vector were then relaxed in r²SCAN+rVV10, with PET-MAD proposing the steps. Every other method is a single point on that structure. In that relaxed stack PET-MAD tried 18 anions to take and 24 places for the atom. After three DFT steps its best starts had 0.81 eV, 1.01 eV, 0.21 eV, 0.62 eV and 0.00 eV over the one that was relaxed in r²SCAN+rVV10, as a neutral cell. The defect repeats every 79 Å² (1.3×10¹⁴ cm⁻²), with its nearest image 5.2 Å away. A defect can trade electrons with the electrodes, and a charged one is then a sheet of charge, which can cost more than a dilute one would. No atom enters or leaves the cell. Where atoms took each other's sites, the defect is given where it ended. The emptied site is carried with the cation planes beside it. The bands' shifts are those of the electrostatic potential at the cations. A barrier is the distance from the Fermi level to the film's band edge, extrapolated to its outermost cations along the straight line of the electrostatic potential at its middle's atoms, whose slope is the field. In a polar (001) fluorite that line is fitted with a tail from each face, which falls to 31% a plane, so its field is the one that the middle would have without the faces' distortions. r²SCAN+rVV10's edges are those of a crystal that repeats the film's middle, on a Γ-centred mesh and without spin–orbit coupling. A layer's offset is null where it lacks a fifth or more of the bulk's anions. The outermost layer has the O on both sides of the outermost cations.", "known_errors": "Against measurements of which electrode takes more oxygen from Hf₀.₅Zr₀.₅O₂, three of four pairs are in the right order, which just misses our mark. TiN rightly comes before RuO₂, Mo and Pt, but W wrongly comes after Pt, by 0.3 eV (9%). Faces of nearly the same energy can have very different barriers, and the search can miss a lower one. Between HfO₂, Hf₀.₅Zr₀.₅O₂ and ZrO₂ on one electrode, beyond the usual shift between those films, 30% of the barriers differed by over 0.25 eV (14% of their mean), and the worst by 2.5 eV, which can reverse the change on switching. So such a difference may come from the face that was found, and not from the film or electrode.", "numerical_checks": "The relaxation took 6 DFT points, and left a largest force of 0.023 eV/Å. A single point with spin ended with no moment over 0.05 µB.", "the_film's_bulk": {"lattice": "stress-free", "atoms_in_its_cell": 12, "that_cell's_r²SCAN+rVV10_edges_A": [5.245, 5.035, 5.057], "angles_deg": [90.0, 90.0, 90.0], "gaps_eV": {"r²SCAN+rVV10": 4.59, "PBEsol": 4.03, "LDA": 3.97, "RPBE": 4.14, "TASK": 5.33, "HSE06": 5.75}, "the_polar_phase's_r²SCAN+rVV10_polarisation_across_the_film_uC_per_cm2": 54.7, "its_PBEsol_optical_permittivity": 5.22}, "the_electrodes": {"crystal": "bcc Mo", "face": "Mo(110)", "r²SCAN+rVV10_bulk_a_b_c_A": [3.14, 3.14, 3.14], "principal_strains_to_fit_the_film_percent": [2.6, 0.7], "atomic_planes": 5, "atoms_in_its_first_plane": {"Mo": 11}}, "energy_to_make_it_eV": {"r²SCAN+rVV10": 2.33, "PBEsol": 2.11, "LDA": 1.94, "RPBE": 2.51, "the_methods_agree_in_sign": "yes", "PBEsol_on_a_finer_k-mesh": 2.1}, "without_the_defect": {"outcome": "It stays polar, with 98% of the bulk's polarisation across its middle.", "r²SCAN+rVV10_barriers_at_the_bottom_and_top_eV": {"for_electrons": [1.57, 1.49], "for_holes": [3.03, 3.11]}, "r²SCAN+rVV10_upward_field_MV_per_cm": -0.4}, "r²SCAN+rVV10_surroundings": {"the_emptied_site": {"height_above_the_bottom_cation_plane_A": 18.67, "its_nearest_atoms_before_A": "Mo 2.12; Hf 2.16; Mo 2.17; Zr 2.24; O 2.43; O 2.62; O 2.71; Mo 2.91", "and_after_A": "Mo 2.03; O 2.16; Zr 2.21; Mo 2.26; Mo 2.27; Hf 2.38; O 2.60; O 2.66"}, "the_moved_or_added_atom": {"height_above_the_bottom_cation_plane_A": 21.11, "its_nearest_atoms_A": "Mo 2.00; Mo 2.05; Mo 2.10; Mo 2.20; Mo 2.25; Mo 2.67", "Bader_charge_e": -1.15, "depth_past_the_electrode's_first_plane_of_metal_A": 1.04}, "electrons_that_the_electrode's_own_atoms_gain_at_the_bottom_and_top_by_Bader": [-0.04, -0.22], "cation_planes_from_the_bottom": {"height_A": [0.0, 2.5, 5.04, 7.57, 10.09, 12.61, 15.13, 17.58], "cations'_offset_above_their_layer's_anions_A": [null, 0.27, 0.29, 0.29, 0.3, 0.3, 0.3, null], "that_offset_in_the_bulk_A": [0.29, 0.29, 0.29, 0.29, 0.29, 0.29, 0.29, 0.29], "states_at_the_Fermi_level_per_eV_and_cation": [0.084, 0.005, 0.00026, 2.4e-05, 5.5e-05, 0.00066, 0.0091, 0.18], "cations'_mean_Bader_charge_e": [2.45, 2.67, 2.67, 2.67, 2.67, 2.67, 2.66, 2.2], "that_offset_without_the_defect_A": [null, 0.27, 0.28, 0.28, 0.29, 0.29, 0.28, null], "the_defect's_shift_of_the_bands_against_the_Fermi_level_eV": [0.01, 0.04, 0.06, 0.09, 0.1, 0.09, 0.05, 0.03]}}, "r²SCAN+rVV10_structure": {"formula": "O96Hf24Zr24Mo55", "cell_A": [[5.245, 0.0, 0.0], [0.005, 15.105, 0.0], [1.681, 2.666, 31.612]], "only_these_atoms_are_printed": "those within 4.5 Å of the defect", "the_emptied_site_x_y_z_A": [1.21, 14.04, 18.67], "atoms_x_y_z_A": "Zr 2.54 12.73 15.15; Hf 5.08 15.08 15.19; O 3.20 0.80 15.43; O 0.63 1.77 15.50; O 1.02 11.49 15.77; O 3.95 13.70 16.47; O 1.31 13.92 16.52; Hf 0.05 12.42 17.38; Hf 0.19 2.65 17.51; Zr 2.71 0.07 17.52; O 4.79 0.70 17.59; O 2.16 2.03 17.72; O 1.70 11.50 18.37; Mo 4.98 0.39 19.60; Mo 2.37 2.40 19.82; Mo 0.84 10.32 20.04; Mo 3.16 11.84 20.07; Mo 4.48 3.45 20.17; Mo 1.69 5.00 20.18; Mo 2.81 14.51 20.20; Mo 0.29 13.14 20.23; O 0.16 1.63 21.11; Mo 3.64 1.48 22.24; Mo 1.28 0.14 22.28; Mo 1.80 12.44 22.28; Mo 4.17 13.80 22.31; Mo 0.38 5.65 22.31; Mo 3.24 4.28 22.33; Mo 0.99 2.99 22.40; Mo 2.29 2.21 24.46; Mo 5.13 0.83 24.46; Mo 4.67 3.58 24.49"}, "run_times": ["r²SCAN+rVV10 relaxation of the film's bulk crystal in VASP (12 atoms): 974 s on 32 vCPUs (AMD EPYC).", "r²SCAN+rVV10, PBEsol, LDA, RPBE, TASK band edges of the film's bulk crystal in VASP (12 atoms): 110 s on 32 vCPUs (AMD EPYC).", "HSE06 band edges of the film's bulk crystal in VASP (12 atoms): 2,856 s on 32 vCPUs (AMD EPYC).", "r²SCAN+rVV10 Berry phases and PBEsol optical permittivity of the film's bulk crystal in VASP (12 atoms): 1,084 s on 32 vCPUs (AMD EPYC).", "r²SCAN+rVV10 relaxation of an electrode's bulk crystal in VASP (2 atoms): 164 s on 16 vCPUs (AMD EPYC).", "search for an interface's structure with the learned potential PET-MAD, 2 runs (127 atoms): 973 to 1,125 s each on 32 vCPUs (AMD EPYC).", "first relaxation of a capacitor with the learned potential PET-MAD, 8 runs (163 to 199 atoms): 22 to 30 s each on 8 vCPUs (AMD EPYC).", "r²SCAN+rVV10 relaxation of a capacitor in VASP, with steps from PET-MAD, 14 runs (163 to 199 atoms): 1,521 to 5,478 s each on 32 vCPUs (AMD EPYC, Intel Xeon).", "search for a defect's site with the learned potential PET-MAD, 3 runs (199 atoms): 366 to 431 s each on 32 vCPUs (AMD EPYC, Intel Xeon).", "r²SCAN+rVV10 single point of a capacitor in VASP, with Bader charges by critic2, 2 runs (199 atoms): 2,092 to 2,153 s each on 32 vCPUs (Intel Xeon).", "PBEsol, LDA, RPBE single points of a capacitor in VASP, 2 runs (199 atoms): 1,934 to 2,089 s each on 32 vCPUs (AMD EPYC).", "PBEsol single point of a capacitor in VASP, 2 runs (199 atoms): 1,332 to 2,345 s each on 32 vCPUs (AMD EPYC).", "r²SCAN+rVV10 single point of a capacitor with spin in VASP, 2 runs (199 atoms): 3,839 to 4,545 s each on 32 vCPUs (AMD EPYC, Intel Xeon).", "TASK single point of a capacitor in VASP (199 atoms): 3,344 s on 32 vCPUs (AMD EPYC).", "r²SCAN+rVV10 band edges and Berry phase of a crystal that repeats the film's middle in VASP (12 atoms): 83 s on 32 vCPUs (AMD EPYC)."]}